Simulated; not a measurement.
{"material": "Pm-3m TaIr₃(111) on Ibam SiS₂(100)", "family": "metals on semiconductors and insulators", "design": {"substrate": "SiS2", "film": "TaIr3", "fit": 1}, "method": "One abrupt interface between two stoichiometric slabs in vacuum, at 0 K, with the film strained to the substrate. Indices are on the axes of each space group's standard setting. Each crystal was relaxed beforehand in r²SCAN+rVV10 in VASP. The learned potential PET-MAD ranked its faces and endings, and with D3 chose the arrangement, and but for magnetic metals and some other magnets set the film's thinning and inner displacements and each slab's far face, which DFT holds as they are. r²SCAN+rVV10 in our DFT code (PAW, 480 eV, dipole correction) relaxed up to 6 Å on each side of the interface, and the same atoms of each slab alone, for up to three pairs of endings. The values are those of the pair with the highest work of separation less the cost of its two cuts, which is the potential's less what the bare slabs gain in DFT. Band edges are those of the unstrained bulk crystals in HSE06, plus any spin–orbit shift from r²SCAN in VASP, lined up by the atoms' potentials in each slab's middle, and followed to the interface along any field there.", "check_against_measurements": {"summary": "The barriers were compared with published measurements on 249 pairs, whatever face was measured and with a pair's two barriers related by its measured gap, and were 0.45 eV off for electrons and 0.53 for holes (root mean square), with the largest misses on wide gaps. Their differences between two substrates under one metal beat predicting none, though for electrons only narrowly without the gaps of over 5 eV, but those between two metals on one substrate didn't: they were 0.44 eV off against 0.38, though 70% of those measured at 0.2 eV or more had the right sign. The works were compared with those of 62 pairs, mostly from liquid drops on ceramics or glass and then raised by 28% (the median by which the solid metals' calculated surface energies exceed their liquids' measured surface tensions), and were 0.76 J/m² too high on average, most of all on nitrides, SiC and diamond, and their differences were worse than predicting none (1.04 against 0.54 J/m²). The dipole is unchecked. Where two metals' barriers were calculated to differ by 0.65 eV or more, the measured difference was typically a third of that, so a ranking of metals is the calculation's, and may not hold in real contacts. The 25 electron barriers that were calculated at 0.6 eV or less, with 1.5 eV or more for holes, were 0.5 eV too low on average. About a fifth of the library was added after this comparison: most of its magnets, ordered alloys and semimetals, every crystal of over 24 atoms, and those with Pr, Nd or a noble gas. Eleven electron barriers with those metals, seven of them Cr's, were then 0.77 eV off, or 0.43 without Cr on BN, which was 2.2 eV too low. Three more were stopped unfinished.", "properties": {"electron barrier": {"bar": "missed, with an error in a change of substrate of 0.63 eV, against a bar of 0.40 and 1.31 for predicting no change", "least_change_taken_as_resolved": "0.65 eV"}, "hole barrier": {"bar": "missed, with an error in a change of substrate of 0.80 eV, against a bar of 0.40 and 1.71 for predicting no change", "least_change_taken_as_resolved": "0.8 eV"}}, "failed": {"a barrier's change between two metals on one substrate": "an error of 0.44 eV, against a bar of 0.40 and 0.38 for predicting no change", "work of separation": "an error in a change of 1.04 J/m², against a bar of 0.45 and 0.54 for predicting no change"}}, "known_limit": "Against measurements of liquid metals on crystals with a gap, this method's works of separation did worse than predicting no change. They are those of ideal, clean faces, and can be many times the measured ones, above all on diamond, SiC and nitrides. Our DFT code often warns that a k-mesh, which is shifted off Γ, lacks the crystal's symmetry. For 107 bulk crystals with that warning, the HSE06 gaps were within 0.1 eV of VASP's. Its effect on the slabs is untested.", "warnings": ["Nothing tests how far the two crystals would react in time, or whether this interface could be grown. Other faces, endings or oxygen contents can give very different values."], "caution": "Some of these results are doubtful; see the notes after them.", "substrate": {"formula": "SiS2", "space_group": "Ibam", "lattice_lengths_A": [5.58, 9.494, 5.525], "face": "(100)", "cells_in_the_ending": 1, "outer_planes_before_relaxing": "S₂, Si₂ at 1.2 Å, S₂ at 2.3 Å, S₂ at 2.8 Å", "on_the_relaxed_bare_face": "each element's outermost atom lies at a depth of 0.0 Å for S and 1.2 Å for Si", "hse06_gap_eV": 3.88, "r2scan_rvv10_gap_without_spin_orbit_coupling_eV": 3.13, "spin_orbit_coupling_included": false, "bare_ionisation_energy_eV": 6.87, "bare_electron_affinity_eV": 3.0}, "film": {"formula": "TaIr3", "space_group": "Pm-3m", "lattice_lengths_A": [3.886, 3.886, 3.886], "face": "(111)", "cells_in_the_ending": 1, "outer_planes_before_relaxing": "TaIr₃, TaIr₃ at 2.2 Å", "on_the_relaxed_bare_face": "each element's outermost atom lies at a depth of 0.0 Å for Ir and 0.0 Å for Ta", "note": "The lattice lengths are the unstrained crystal's, and the bare levels the strained film's.", "bare_work_function_eV": 5.42}, "fit": "2 cells of TaIr₃(111) on 1 of SiS₂(100), with [10-1] along [001], in 52.4 Å² and 90 atoms; the film is strained by +0.5% and −0.3% in the plane and +0.1% along its normal", "values": {"electron_barrier_eV": 2.05, "hole_barrier_eV": 1.83, "work_of_separation_J_per_m2": 1.84, "shortest_distance_across_A": 2.28, "interface_dipole_eV": 0.38}, "standard_errors": {}, "definitions": {"electron_barrier_eV": "The substrate's conduction edge less the Fermi level.", "hole_barrier_eV": "The Fermi level less the substrate's valence edge.", "work_of_separation_J_per_m2": "The energy to part the interface into two relaxed slabs, with the film still strained.", "shortest_distance_across_A": "The shortest distance between an atom of the substrate and one of the film.", "interface_dipole_eV": "How far joining raises the film's levels against the substrate's, from where a common vacuum level puts them."}, "search": ["the learned potential PET-MAD, with D3's dispersion, relaxed 32 placings, and has a work of separation of 1.79 J/m² for this one", "SiS₂ ends, before relaxing and in one cell of its face, in S₂, Si₂ at 1.2 Å, S₂ at 2.3 Å, S₂ at 2.8 Å", "TaIr₃ ends, before relaxing and in one cell of its face, in TaIr₃, TaIr₃ at 2.2 Å"], "other_endings": [], "bonding": "shortest distance across 2.28 Å (Ir–S, the film's atom first); contacts within 1.17 times their covalent radii and 0.7 Å of both atoms' shortest: Ir–S 7.6 per nm² at 2.28–2.47 Å, Ir–Si 9.5 per nm² at 2.30–2.91 Å, Ta–S 3.8 per nm² at 2.47–2.67 Å", "structure": {"cell_A": [[5.525, 0.0, 0.0], [0.0, 9.494, 0.0], [0.0, 0.0, 44.8]], "symbols": "S S Si Si S S S S Si Si S S S S Si Si S S S S Si Si S S S S Si Si S S S S Si Si S S S S Si Si S S Ta Ir Ir Ir Ta Ir Ir Ir Ta Ir Ir Ir Ta Ir Ir Ir Ta Ir Ir Ir Ta Ir Ir Ir Ta Ir Ir Ir Ta Ir Ir Ir Ta Ir Ir Ir Ta Ir Ir Ir Ta Ir Ir Ir Ta Ir Ir Ir", "substrate_atoms": 42, "positions_from_the_learned_potential_A": [[2.78, 8.35, 6.57], [0.02, 1.13, 6.57], [1.4, 9.48, 7.73], [4.16, 9.48, 7.73], [2.78, 1.13, 8.89], [0.02, 8.33, 8.88], [0.01, 3.62, 9.43], [2.77, 5.87, 9.44], [4.15, 4.74, 10.61], [1.39, 4.74, 10.61], [0.01, 5.87, 11.78], [2.77, 3.61, 11.77], [2.76, 8.37, 12.23], [-0.0, 1.13, 12.23], [1.38, 0.0, 13.4], [4.14, 0.0, 13.4], [2.76, 1.13, 14.57], [-0.0, 8.37, 14.57], [-0.0, 3.62, 15.02], [2.76, 5.88, 15.02], [4.14, 4.75, 16.19], [1.38, 4.75, 16.19], [-0.0, 5.88, 17.36], [2.76, 3.62, 17.36], [2.76, 8.37, 17.81], [-0.0, 1.13, 17.81], [1.38, 0.0, 18.98], [4.14, 0.0, 18.98], [2.76, 1.13, 20.15], [-0.0, 8.37, 20.15], [5.4, 3.58, 20.63], [2.63, 5.9, 20.59], [4.01, 4.76, 21.75], [1.25, 4.75, 21.75], [5.4, 5.85, 22.93], [2.64, 3.72, 22.98], [4.44, 8.96, 23.53], [1.64, 1.01, 24.21], [3.42, 0.26, 25.21], [0.53, 8.8, 24.98], [4.88, 2.8, 25.24], [1.93, 7.08, 25.13], [0.9, 4.86, 38.19], [2.31, 2.49, 38.23], [3.67, 4.84, 38.23], [5.03, 2.49, 38.23], [3.66, 3.27, 36.11], [2.28, 5.65, 36.04], [0.9, 3.27, 36.03], [5.04, 5.64, 36.03], [0.9, 1.69, 33.79], [5.04, 4.06, 33.79], [3.66, 1.69, 33.79], [2.28, 4.06, 33.79], [0.9, 4.83, 31.59], [2.28, 2.46, 31.55], [3.66, 4.85, 31.57], [5.05, 2.47, 31.55], [3.64, 3.27, 29.32], [2.28, 5.66, 29.32], [0.89, 3.25, 29.3], [5.04, 5.65, 29.34], [3.71, 6.36, 27.15], [5.06, 4.07, 27.15], [3.73, 1.69, 27.02], [2.32, 4.02, 27.16], [3.67, 0.11, 38.19], [5.07, 7.24, 38.23], [0.9, 0.09, 38.23], [2.27, 7.24, 38.23], [0.9, 8.02, 36.11], [5.04, 0.9, 36.04], [3.66, 8.02, 36.03], [2.28, 0.9, 36.03], [3.66, 6.43, 33.79], [2.28, 8.81, 33.79], [0.9, 6.43, 33.79], [5.04, 8.81, 33.79], [3.67, 0.12, 31.54], [5.04, 7.23, 31.57], [0.91, 0.11, 31.54], [2.28, 7.22, 31.56], [0.88, 8.02, 29.33], [5.06, 0.91, 29.26], [3.69, 8.0, 29.29], [2.28, 0.87, 29.23], [1.01, 1.72, 26.72], [2.33, 8.72, 27.06], [0.91, 6.39, 27.13], [5.08, 8.79, 27.05]], "relaxed_positions_A": [[2.78, 8.35, 6.57], [0.02, 1.13, 6.57], [1.4, 9.48, 7.73], [4.16, 9.48, 7.73], [2.78, 1.13, 8.89], [0.02, 8.33, 8.88], [0.01, 3.62, 9.43], [2.77, 5.87, 9.44], [4.15, 4.74, 10.61], [1.39, 4.74, 10.61], [0.01, 5.87, 11.78], [2.77, 3.61, 11.77], [2.76, 8.37, 12.23], [0.0, 1.13, 12.23], [1.38, 0.0, 13.4], [4.14, 0.0, 13.4], [2.76, 1.13, 14.57], [0.0, 8.37, 14.57], [0.0, 3.62, 15.02], [2.76, 5.88, 15.02], [4.14, 4.75, 16.19], [1.38, 4.75, 16.19], [0.0, 5.88, 17.36], [2.76, 3.62, 17.36], [2.76, 8.37, 17.81], [0.0, 1.13, 17.81], [1.38, 0.0, 18.98], [4.14, 0.0, 18.98], [2.76, 1.13, 20.15], [0.0, 8.37, 20.15], [5.48, 3.46, 20.71], [2.72, 5.76, 20.55], [4.1, 4.7, 21.78], [1.34, 4.69, 21.77], [5.49, 5.87, 22.87], [2.72, 3.71, 23.06], [4.34, 8.84, 23.57], [1.56, 0.76, 23.75], [3.2, 0.37, 25.06], [0.49, 8.84, 24.95], [5.02, 2.77, 25.29], [1.94, 7.07, 25.23], [0.88, 4.9, 38.19], [2.28, 2.54, 38.23], [3.64, 4.88, 38.23], [5.01, 2.54, 38.23], [3.64, 3.31, 36.11], [2.26, 5.69, 36.04], [0.88, 3.31, 36.03], [5.02, 5.69, 36.03], [0.88, 1.73, 33.79], [5.02, 4.1, 33.79], [3.64, 1.73, 33.79], [2.26, 4.1, 33.79], [0.88, 4.88, 31.6], [2.26, 2.51, 31.54], [3.63, 4.89, 31.55], [5.03, 2.52, 31.54], [3.63, 3.31, 29.3], [2.27, 5.69, 29.32], [0.87, 3.28, 29.29], [5.02, 5.68, 29.35], [3.68, 6.42, 27.15], [5.01, 4.12, 27.13], [3.65, 1.72, 26.93], [2.3, 4.07, 27.16], [3.64, 0.15, 38.19], [5.05, 7.28, 38.23], [0.88, 0.13, 38.23], [2.24, 7.28, 38.23], [0.88, 8.06, 36.11], [5.02, 0.94, 36.04], [3.64, 8.06, 36.03], [2.26, 0.94, 36.03], [3.64, 6.47, 33.79], [2.26, 8.85, 33.79], [0.88, 6.47, 33.79], [5.02, 8.85, 33.79], [3.64, 0.15, 31.57], [5.02, 7.27, 31.55], [0.88, 0.14, 31.53], [2.26, 7.26, 31.55], [0.86, 8.05, 29.29], [5.04, 0.94, 29.27], [3.66, 8.05, 29.29], [2.28, 0.91, 29.26], [0.9, 1.76, 27.05], [2.3, 8.77, 26.98], [0.87, 6.42, 27.16], [5.06, 8.83, 27.05]], "largest_force_eV_per_A": 0.069}, "notes_on_the_results": {"warnings": ["The joined cell has rearranged, moving an atom of S in SiS₂ by 2.8 Å, and another search could end elsewhere.", "The crystals have begun to react or mix, and the values include that. These atoms have lost at least half of their shortest bonds to their own crystal, and are bonded to the other: 1 Si of SiS₂ (from S to Ir) and 2 S of SiS₂ (from Si to Ir)."]}, "run_times": ["structure search with the learned potential PET-MAD and D3 (90 atoms): 222 s on 16 vCPUs (AMD EPYC).", "r²SCAN+rVV10 potentials and edges of a bulk crystal in our DFT code (6 atoms): 4 s on 16 vCPUs (AMD EPYC).", "HSE06 band edges of a bulk crystal in our DFT code (6 atoms): 7 s on 16 vCPUs (AMD EPYC).", "r²SCAN+rVV10 relaxation of a slab in our DFT code, 3 runs (42 to 90 atoms): 64 to 518 s each on 16 vCPUs (Intel Xeon).", "r²SCAN+rVV10 single point of a slab in our DFT code, 3 runs (42 to 90 atoms): 58 to 233 s each on 16 vCPUs (Intel Xeon)."]}